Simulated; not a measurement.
{"material": "P6₃mc BeO(10-10) on Cmc2₁ Ge₂ON₂(010)", "family": "junctions of semiconductors and insulators", "design": {"substrate": "Ge2ON2", "film": "BeO", "fit": 1}, "method": "One abrupt interface between two stoichiometric slabs in vacuum, at 0 K, with the film strained to the substrate. Indices are on the axes of each space group's standard setting. Each crystal was relaxed beforehand in r²SCAN+rVV10 in VASP. The learned potential PET-MAD ranked its faces and endings, and with D3 chose the arrangement, and but for magnetic metals and some other magnets set the film's thinning and inner displacements and each slab's far face, which DFT holds as they are. r²SCAN+rVV10 in our DFT code (PAW, 480 eV, dipole correction) relaxed up to 6 Å on each side of the interface, and the same atoms of each slab alone, for up to three pairs of endings. The values are those of the pair with the highest work of separation less the cost of its two cuts, which is the potential's less what the bare slabs gain in DFT. Band edges are those of the unstrained bulk crystals in HSE06, plus any spin–orbit shift from r²SCAN in VASP, lined up by the atoms' potentials in each slab's middle, and followed to the interface along any field there.", "check_against_measurements": {"summary": "The valence offsets were compared with published measurements on 103 pairs, whatever face was measured, and the conduction offsets on 40, many of them derived from measured gaps. They were 0.91 and 0.93 eV off (root mean square). Half of the valence offsets were within 0.38 eV, but 19 missed by over 1 eV, and the worst by 3.9 eV. Sorted afterwards, those with a face that is said to be made neutral by a partly filled plane, or with a warning of a field, did no better than predicting no change, and those with a gap of over 6 eV were about 1.2 eV off. The work and the dipole are unchecked. About a fifth of the library was added after this comparison: most of its magnets, ordered alloys and semimetals, every crystal of over 24 atoms, and those with Pr, Nd or a noble gas.", "properties": {"valence offset": {"bar": "missed, with a mean error in a change of 0.92 eV, against a bar of 0.35 and 1.76 for predicting no change", "least_change_taken_as_resolved": "0.95 eV"}, "conduction offset": {"bar": "missed, with a mean error in a change of 0.70 eV, against a bar of 0.35 and 1.42 for predicting no change", "least_change_taken_as_resolved": "0.95 eV"}}}, "warnings": ["Nothing tests how far the two crystals would react in time, or whether this interface could be grown. Other faces, endings or oxygen contents can give very different values."], "substrate": {"formula": "Ge2ON2", "space_group": "Cmc2_1", "lattice_lengths_A": [9.301, 5.747, 5.109], "face": "(010)", "cells_in_the_ending": 1, "outer_planes_before_relaxing": "Ge₂N₂, O₂ at 0.7 Å, Ge₂N₂ at 1.3 Å, Ge₂N₂ at 2.9 Å", "on_the_relaxed_bare_face": "each element's outermost atom lies at a depth of 0.0 Å for O, 0.0 Å for N and 0.4 Å for Ge", "hse06_gap_eV": 4.46, "r2scan_rvv10_gap_without_spin_orbit_coupling_eV": 3.38, "spin_orbit_coupling_included": true, "bare_ionisation_energy_eV": 8.01, "bare_electron_affinity_eV": 3.56}, "film": {"formula": "BeO", "space_group": "P6_3mc", "lattice_lengths_A": [2.689, 2.689, 4.366], "face": "(10-10)", "cells_in_the_ending": 1, "outer_planes_before_relaxing": "BeO, BeO at 0.8 Å, BeO at 2.3 Å", "on_the_relaxed_bare_face": "each element's outermost atom lies at a depth of 0.0 Å for O and 0.2 Å for Be", "note": "The lattice lengths are the unstrained crystal's, and the bare levels the strained film's.", "hse06_gap_eV": 9.59, "r2scan_rvv10_gap_without_spin_orbit_coupling_eV": 8.51, "spin_orbit_coupling_included": false, "bare_ionisation_energy_eV": 8.53, "bare_electron_affinity_eV": -1.07}, "fit": "4 cells of BeO(10-10) on 1 of Ge₂ON₂(010), with [1-21-3] along [001], in 47.5 Å² and 182 atoms; the film is strained by +3.6% and −2.3% in the plane and +0.0% along its normal", "values": {"valence_offset_eV": -1.45, "conduction_offset_eV": 3.69, "work_of_separation_J_per_m2": 1.35, "shortest_distance_across_A": 1.74, "interface_dipole_eV": -0.93, "alignment": "straddling (type I), with the lower conduction edge in Ge₂ON₂ and the higher valence edge in Ge₂ON₂"}, "standard_errors": {}, "definitions": {"valence_offset_eV": "The film's valence edge less the substrate's.", "conduction_offset_eV": "The film's conduction edge less the substrate's.", "work_of_separation_J_per_m2": "The energy to part the interface into two relaxed slabs, with the film still strained.", "shortest_distance_across_A": "The shortest distance between an atom of the substrate and one of the film.", "interface_dipole_eV": "How far joining raises the film's levels against the substrate's, from where a common vacuum level puts them."}, "search": ["the learned potential PET-MAD, with D3's dispersion, relaxed 32 placings of 2 pairs of endings, and has a work of separation of 1.39 J/m² for this one", "Ge₂ON₂ ends, before relaxing and in one cell of its face, in Ge₂N₂, O₂ at 0.7 Å, Ge₂N₂ at 1.3 Å, Ge₂N₂ at 2.9 Å", "BeO ends, before relaxing and in one cell of its face, in BeO, BeO at 0.8 Å, BeO at 2.3 Å"], "other_endings": ["in the same DFT with Ge₂ON₂ ending in O, Ge₂N₂ at 0.6 Å, Ge₂N₂ at 2.2 Å, O₂ at 2.9 Å (the cut goes through a plane of O₂, and leaves it partly filled, with O), which ranks 0.69 J/m² behind: valence offset −1.95 eV, conduction offset +3.19 eV, dipole −1.17 eV and work of separation 0.82 J/m², with a bare ionisation energy of 7.74 eV for Ge₂ON₂ and Be–N nearest across (its joined cell's furthest atom, of Ge, moved 0.61 Å)"], "bonding": "shortest distance across 1.74 Å (Be–N, the film's atom first); contacts within 1.17 times their covalent radii and 0.7 Å of both atoms' shortest: Be–N 6.3 per nm² at 1.74–1.95 Å, O–Ge 4.2 per nm² at 1.88–1.95 Å", "structure": {"cell_A": [[5.109, 0.0, 0.0], [0.0, 9.301, 0.0], [0.0, 0.0, 48.0]], "symbols": "N N Ge Ge O O Ge Ge N N N N Ge Ge O O Ge Ge N N N N Ge Ge O O Ge Ge N N N N Ge Ge O O Ge Ge N N N N Ge Ge O O Ge Ge N N N N Ge Ge O O Ge Ge N N N N Ge Ge O O Ge Ge N N Be O Be O Be O Be O Be O Be O Be O Be O Be O Be O Be O Be O Be O Be O Be O Be O Be O Be O Be O Be O Be O Be O Be O Be O Be O Be O Be O Be O Be O Be O Be O Be O Be O Be O Be O Be O Be O Be O Be O Be O Be O Be O Be O Be O Be O Be O Be O Be O Be O Be O Be O Be O Be O Be O Be O Be O", "substrate_atoms": 70, "positions_from_the_learned_potential_A": [[3.27, 6.45, 6.65], [3.27, 2.85, 6.65], [4.92, 6.18, 7.0], [4.92, 3.13, 7.0], [0.58, 4.65, 6.58], [2.81, 0.0, 7.36], [2.59, 7.62, 7.84], [2.59, 1.68, 7.84], [0.81, 7.23, 8.06], [0.8, 2.07, 8.06], [3.32, 1.87, 9.55], [3.32, 7.43, 9.55], [0.01, 1.63, 9.68], [0.01, 7.68, 9.68], [0.5, 0.0, 10.11], [2.97, 4.65, 10.22], [2.57, 3.02, 10.76], [2.57, 6.28, 10.76], [0.78, 2.73, 10.91], [0.78, 6.57, 10.91], [3.33, 6.56, 12.4], [3.33, 2.74, 12.4], [0.02, 6.27, 12.55], [0.02, 3.03, 12.55], [0.46, 4.65, 13.07], [3.02, 0.0, 13.11], [2.57, 7.68, 13.63], [2.57, 1.62, 13.63], [0.78, 7.39, 13.78], [0.78, 1.91, 13.78], [3.33, 1.91, 15.27], [3.33, 7.39, 15.27], [0.02, 1.62, 15.42], [0.02, 7.68, 15.42], [0.46, 0.0, 15.95], [3.02, 4.65, 15.98], [2.57, 3.03, 16.51], [2.57, 6.27, 16.51], [0.78, 2.74, 16.65], [0.78, 6.56, 16.65], [3.33, 6.56, 18.15], [3.33, 2.74, 18.15], [0.02, 6.27, 18.3], [0.02, 3.03, 18.3], [0.46, 4.65, 18.82], [3.02, 0.0, 18.86], [2.57, 7.68, 19.38], [2.57, 1.62, 19.38], [0.78, 7.39, 19.53], [0.78, 1.91, 19.53], [3.4, 1.93, 20.99], [3.26, 7.39, 21.04], [0.07, 1.62, 21.19], [5.06, 7.68, 21.14], [0.42, 9.28, 21.68], [3.01, 4.67, 21.73], [2.69, 3.03, 22.25], [2.43, 6.25, 22.25], [0.92, 2.69, 22.41], [0.63, 6.51, 22.33], [3.06, 6.45, 23.98], [3.56, 2.7, 23.86], [4.91, 6.3, 23.97], [0.24, 3.01, 24.08], [0.45, 4.72, 24.41], [2.79, 9.21, 24.11], [2.12, 7.78, 24.93], [2.8, 1.45, 24.9], [0.31, 7.6, 25.1], [1.1, 1.93, 25.33], [3.99, 2.91, 41.19], [2.72, 3.69, 41.42], [1.58, 2.82, 40.79], [0.15, 3.72, 40.72], [3.47, 1.68, 39.1], [2.06, 2.54, 39.13], [2.22, 3.99, 38.38], [0.78, 4.88, 38.36], [4.12, 2.83, 36.82], [2.69, 3.71, 36.82], [1.57, 2.83, 36.04], [0.14, 3.71, 36.03], [3.49, 1.67, 34.49], [2.05, 2.55, 34.5], [2.21, 4.0, 33.71], [0.78, 4.87, 33.7], [4.12, 2.83, 32.16], [2.69, 3.71, 32.17], [1.57, 2.83, 31.38], [0.14, 3.71, 31.38], [3.47, 1.66, 29.84], [2.04, 2.55, 29.85], [0.9, 1.66, 29.12], [4.56, 2.52, 29.05], [4.05, 2.9, 27.51], [2.64, 3.69, 27.46], [1.35, 2.84, 26.8], [0.08, 3.7, 26.89], [0.16, 5.24, 41.19], [4.0, 6.02, 41.42], [2.86, 5.14, 40.79], [1.42, 6.04, 40.72], [4.75, 4.01, 39.1], [3.34, 4.87, 39.13], [3.5, 6.31, 38.38], [2.06, 7.2, 38.36], [0.29, 5.16, 36.82], [3.97, 6.04, 36.82], [2.85, 5.16, 36.04], [1.41, 6.04, 36.03], [4.76, 4.0, 34.49], [3.33, 4.87, 34.5], [3.49, 6.32, 33.71], [2.05, 7.2, 33.7], [0.29, 5.16, 32.16], [3.97, 6.04, 32.17], [2.85, 5.16, 31.38], [1.41, 6.04, 31.38], [4.76, 3.99, 29.83], [3.33, 4.88, 29.8], [2.17, 4.0, 29.09], [0.78, 4.87, 29.1], [0.33, 5.13, 27.48], [4.07, 6.07, 27.43], [2.8, 5.2, 27.02], [1.53, 5.99, 26.9], [1.44, 7.56, 41.19], [0.17, 8.34, 41.42], [4.14, 7.47, 40.79], [2.7, 8.37, 40.72], [0.92, 6.33, 39.1], [4.61, 7.19, 39.13], [4.77, 8.64, 38.38], [3.34, 0.23, 38.36], [1.57, 7.48, 36.82], [0.14, 8.36, 36.82], [4.12, 7.48, 36.04], [2.69, 8.36, 36.03], [0.93, 6.32, 34.49], [4.61, 7.2, 34.5], [4.76, 8.65, 33.71], [3.33, 0.22, 33.7], [1.57, 7.48, 32.16], [0.14, 8.36, 32.17], [4.12, 7.48, 31.38], [2.69, 8.36, 31.38], [0.95, 6.31, 29.84], [4.64, 7.21, 29.82], [3.53, 6.35, 29.05], [2.1, 7.21, 29.08], [1.64, 7.43, 27.55], [0.24, 8.47, 27.5], [4.48, 7.5, 26.61], [2.79, 8.23, 26.62], [2.72, 0.59, 41.19], [1.45, 1.37, 41.42], [0.31, 0.49, 40.79], [3.98, 1.39, 40.72], [2.2, 8.66, 39.1], [0.78, 0.22, 39.13], [0.94, 1.66, 38.38], [4.61, 2.55, 38.36], [2.85, 0.51, 36.82], [1.41, 1.39, 36.82], [0.29, 0.51, 36.04], [3.97, 1.39, 36.03], [2.21, 8.65, 34.49], [0.78, 0.22, 34.5], [0.93, 1.67, 33.71], [4.61, 2.55, 33.7], [2.85, 0.51, 32.16], [1.41, 1.39, 32.17], [0.29, 0.51, 31.38], [3.97, 1.39, 31.38], [2.22, 8.64, 29.85], [0.78, 0.22, 29.87], [4.8, 8.66, 29.04], [3.34, 0.21, 29.01], [2.8, 0.47, 27.52], [1.4, 1.37, 27.63], [0.3, 0.74, 26.66], [3.81, 1.35, 26.55]], "relaxed_positions_A": [[3.27, 6.45, 6.65], [3.27, 2.85, 6.65], [4.92, 6.18, 7.0], [4.92, 3.13, 7.0], [0.58, 4.65, 6.58], [2.81, 0.0, 7.36], [2.59, 7.62, 7.84], [2.59, 1.68, 7.84], [0.81, 7.23, 8.06], [0.8, 2.07, 8.06], [3.32, 1.87, 9.55], [3.32, 7.43, 9.55], [0.01, 1.63, 9.68], [0.01, 7.68, 9.68], [0.5, 0.0, 10.11], [2.97, 4.65, 10.22], [2.57, 3.02, 10.76], [2.57, 6.28, 10.76], [0.78, 2.73, 10.91], [0.78, 6.57, 10.91], [3.33, 6.56, 12.4], [3.33, 2.74, 12.4], [0.02, 6.27, 12.55], [0.02, 3.03, 12.55], [0.46, 4.65, 13.07], [3.02, 0.0, 13.11], [2.57, 7.68, 13.63], [2.57, 1.62, 13.63], [0.78, 7.39, 13.78], [0.78, 1.91, 13.78], [3.33, 1.91, 15.27], [3.33, 7.39, 15.27], [0.02, 1.62, 15.42], [0.02, 7.68, 15.42], [0.46, 0.0, 15.95], [3.02, 4.65, 15.98], [2.57, 3.03, 16.51], [2.57, 6.27, 16.51], [0.78, 2.74, 16.65], [0.78, 6.56, 16.65], [3.33, 6.56, 18.15], [3.33, 2.74, 18.15], [0.02, 6.27, 18.3], [0.02, 3.03, 18.3], [0.46, 4.65, 18.82], [3.02, 0.0, 18.86], [2.57, 7.68, 19.38], [2.57, 1.62, 19.38], [0.78, 7.39, 19.53], [0.78, 1.91, 19.53], [3.4, 1.93, 21.0], [3.26, 7.4, 21.05], [0.08, 1.62, 21.18], [5.06, 7.69, 21.14], [0.44, 9.29, 21.69], [3.03, 4.68, 21.76], [2.69, 3.03, 22.25], [2.43, 6.25, 22.26], [0.92, 2.69, 22.42], [0.63, 6.52, 22.34], [3.06, 6.45, 23.99], [3.56, 2.71, 23.87], [4.91, 6.31, 23.98], [0.24, 3.02, 24.08], [0.47, 4.73, 24.42], [2.8, 9.21, 24.13], [2.12, 7.78, 24.94], [2.8, 1.46, 24.91], [0.31, 7.6, 25.12], [1.1, 1.94, 25.34], [3.99, 2.91, 41.22], [2.72, 3.69, 41.44], [1.58, 2.81, 40.81], [0.14, 3.72, 40.75], [3.47, 1.68, 39.12], [2.06, 2.54, 39.16], [2.22, 3.98, 38.4], [0.78, 4.87, 38.39], [4.12, 2.83, 36.84], [2.69, 3.71, 36.85], [1.57, 2.83, 36.07], [0.13, 3.71, 36.06], [3.48, 1.67, 34.51], [2.05, 2.55, 34.52], [2.2, 3.99, 33.74], [0.77, 4.87, 33.73], [4.12, 2.83, 32.19], [2.69, 3.71, 32.19], [1.57, 2.83, 31.41], [0.13, 3.71, 31.4], [3.46, 1.66, 29.86], [2.03, 2.55, 29.88], [0.9, 1.66, 29.13], [4.55, 2.52, 29.08], [4.04, 2.89, 27.52], [2.63, 3.69, 27.47], [1.34, 2.84, 26.81], [0.07, 3.7, 26.92], [0.16, 5.23, 41.22], [4.0, 6.01, 41.44], [2.86, 5.14, 40.81], [1.42, 6.04, 40.75], [4.75, 4.0, 39.12], [3.33, 4.87, 39.16], [3.49, 6.31, 38.4], [2.06, 7.2, 38.39], [0.29, 5.16, 36.84], [3.97, 6.03, 36.85], [2.84, 5.16, 36.07], [1.41, 6.03, 36.06], [4.76, 3.99, 34.51], [3.33, 4.87, 34.52], [3.48, 6.32, 33.74], [2.05, 7.2, 33.73], [0.29, 5.16, 32.19], [3.97, 6.03, 32.19], [2.84, 5.16, 31.41], [1.41, 6.03, 31.4], [4.75, 3.99, 29.85], [3.33, 4.88, 29.83], [2.16, 3.99, 29.1], [0.77, 4.87, 29.13], [0.33, 5.13, 27.49], [4.06, 6.07, 27.45], [2.81, 5.2, 27.01], [1.53, 5.99, 26.93], [1.44, 7.56, 41.22], [0.17, 8.34, 41.44], [4.13, 7.46, 40.81], [2.7, 8.37, 40.75], [0.92, 6.33, 39.12], [4.61, 7.19, 39.16], [4.77, 8.63, 38.4], [3.33, 0.22, 38.39], [1.57, 7.48, 36.84], [0.13, 8.36, 36.85], [4.12, 7.48, 36.07], [2.69, 8.36, 36.06], [0.93, 6.32, 34.51], [4.6, 7.2, 34.52], [4.76, 8.64, 33.74], [3.33, 0.22, 33.73], [1.57, 7.48, 32.19], [0.13, 8.36, 32.19], [4.12, 7.48, 31.41], [2.69, 8.36, 31.4], [0.95, 6.31, 29.86], [4.63, 7.21, 29.85], [3.53, 6.34, 29.06], [2.09, 7.21, 29.1], [1.64, 7.42, 27.56], [0.24, 8.46, 27.52], [4.48, 7.51, 26.62], [2.78, 8.23, 26.64], [2.71, 0.58, 41.22], [1.44, 1.36, 41.44], [0.3, 0.49, 40.81], [3.98, 1.39, 40.75], [2.19, 8.65, 39.12], [0.78, 0.22, 39.16], [0.94, 1.66, 38.4], [4.61, 2.55, 38.39], [2.84, 0.51, 36.84], [1.41, 1.38, 36.85], [0.29, 0.51, 36.07], [3.97, 1.38, 36.06], [2.21, 8.64, 34.51], [0.77, 0.22, 34.52], [0.93, 1.67, 33.74], [4.6, 2.55, 33.73], [2.84, 0.51, 32.19], [1.41, 1.38, 32.19], [0.29, 0.51, 31.41], [3.97, 1.38, 31.4], [2.21, 8.64, 29.87], [0.78, 0.22, 29.9], [4.8, 8.66, 29.05], [3.33, 0.21, 29.03], [2.8, 0.46, 27.52], [1.4, 1.37, 27.65], [0.29, 0.75, 26.65], [3.81, 1.35, 26.56]], "largest_force_eV_per_A": 0.053}, "run_times": ["structure search with the learned potential PET-MAD and D3 (182 atoms): 565 s on 16 vCPUs (AMD EPYC).", "r²SCAN+rVV10 potentials and edges of a bulk crystal in our DFT code, 2 runs (4 to 10 atoms): 3 to 5 s each on 16 vCPUs (AMD EPYC).", "HSE06 band edges of a bulk crystal in our DFT code, 2 runs (4 to 10 atoms): 4 to 33 s each on 16 vCPUs (AMD EPYC).", "r²SCAN+rVV10 relaxation of a slab in our DFT code, 5 runs (70 to 182 atoms): 58 to 489 s each on 16 vCPUs (AMD EPYC, Intel Xeon).", "r²SCAN+rVV10 single point of a slab in our DFT code, 5 runs (70 to 182 atoms): 25 to 105 s each on 16 vCPUs (AMD EPYC)."]}